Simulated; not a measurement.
{"series": "The 180° wall on (010), with the tetragonal pattern kept and the polar layers in register, moving so that each oxygen stays within its own tetrahedron of cations, with Y in place of a cation paired with a vacancy of O, with a charge of +1, at (0, 0, 0) and (0.25, −0.25, 0.25) of the non-polar parent's cell, in a supercell of 216 sites", "what_changes": "the crystal", "about": "These values are gathered from the members' own records, and the series may have further members that aren't given here. A pair of members is compared in the methods that have both. The methods disagree on it if two put it in opposite orders, each by more than any stated margin, and it's otherwise too close to tell if one is within that margin. Signs are counted likewise. A percentage is null where the mean size is within the margin. Agreement between methods doesn't show that they're right.", "quantities": [{"quantity": "the defect's binding energy to the wall, in eV", "methods_and_checks": ["Plane-wave PAW DFT at 0 K in the DFT code. The structures are r²SCAN+rVV10's, and the other methods are single points on those, scaled to their own lattices. No measured binding energy was found. In cells of 1.5 to 2.25 times the area, those of 54 cases in wurtzites changed on average by 7% of their mean size (one more took another form), three in PbTiO₃ by 27% and nine in HfO₂ by 23%."], "members": [{"member": "HfO₂", "note": "At 2 of its places the flat wall was no minimum, and all or part of it moved with no barrier. At its lowest place the wall is partway through a step. Holding it there costs more for a larger area, so the binding depends on the defects' spacing.", "r²SCAN+rVV10": 0.5, "r²SCAN": 0.43, "PBEsol": 0.441, "LDA": 0.531, "HSE06": 0.441}, {"member": "Hf₀.₅Zr₀.₅O₂ (ordered, in planes that alternate along c)", "note": "From 2 of its places all or part of the flat wall leant or moved, as it relaxed or in the search for lower forms. At its lowest place the wall is partway through a step. Holding it there costs more for a larger area, so the binding depends on the defects' spacing.", "r²SCAN+rVV10": 0.501, "r²SCAN": 0.419, "PBEsol": 0.449, "LDA": 0.559, "HSE06": 0.423}], "agreement": {"margin": 0.02, "all methods": {"on_each_member's_sign": {"agree": 2, "disagree": 0}, "on_each_pair's_order": {"agree": 0, "disagree": 0, "too_close_to_tell": 1}}, "r²SCAN against r²SCAN+rVV10": {"on_each_member's_sign": {"agree": 2, "disagree": 0}, "on_each_pair's_order": {"agree": 0, "disagree": 0, "too_close_to_tell": 1}, "mean_difference": -0.076, "mean_absolute_difference_as_percent_of_the_mean_size": 15.2, "mean_absolute_difference_in_changes_between_members_as_percent_of_their_mean_size": null}, "PBEsol against r²SCAN+rVV10": {"on_each_member's_sign": {"agree": 2, "disagree": 0}, "on_each_pair's_order": {"agree": 0, "disagree": 0, "too_close_to_tell": 1}, "mean_difference": -0.0555, "mean_absolute_difference_as_percent_of_the_mean_size": 11.1, "mean_absolute_difference_in_changes_between_members_as_percent_of_their_mean_size": null}, "LDA against r²SCAN+rVV10": {"on_each_member's_sign": {"agree": 2, "disagree": 0}, "on_each_pair's_order": {"agree": 0, "disagree": 0, "too_close_to_tell": 1}, "mean_difference": 0.0445, "mean_absolute_difference_as_percent_of_the_mean_size": 8.9, "mean_absolute_difference_in_changes_between_members_as_percent_of_their_mean_size": null}, "HSE06 against r²SCAN+rVV10": {"on_each_member's_sign": {"agree": 2, "disagree": 0}, "on_each_pair's_order": {"agree": 0, "disagree": 0, "too_close_to_tell": 1}, "mean_difference": -0.0685, "mean_absolute_difference_as_percent_of_the_mean_size": 13.7, "mean_absolute_difference_in_changes_between_members_as_percent_of_their_mean_size": null}}}, {"quantity": "the highest climb to pass the defect, in the harder direction, less the clean wall's barrier, in eV", "methods_and_checks": ["Plane-wave PAW DFT at 0 K in the DFT code. The structures are r²SCAN+rVV10's, and the other methods are single points on those, scaled to their own lattices. These barriers are for a periodic cell, and none has been checked against a measurement. In AlN eight defects' effects on one changed by 100% of their mean size, on average, in a cell of twice the area."], "members": [{"member": "HfO₂", "note": "At 2 of its places the flat wall was no minimum, and all or part of it moved with no barrier. At its lowest place the wall is partway through a step. Holding it there costs more for a larger area, so the binding depends on the defects' spacing. Switching carries one part of the defect along, and a wall that leaves it behind wasn't calculated. The LDA's value may leave out a well halfway through the step.", "r²SCAN+rVV10": 0.642, "r²SCAN": 0.539, "PBEsol": 0.58, "LDA": 0.717, "HSE06": 0.558}, {"member": "Hf₀.₅Zr₀.₅O₂ (ordered, in planes that alternate along c)", "note": "From 2 of its places all or part of the flat wall leant or moved, as it relaxed or in the search for lower forms. At its lowest place the wall is partway through a step. Holding it there costs more for a larger area, so the binding depends on the defects' spacing. Band 1 has a well on its way. Between its images the highest climbs, upwards and downwards, are 0.12 and 0.54 eV in r²SCAN+rVV10, while the other values count only its top and its ends. Switching carries one part of the defect along, and a wall that leaves it behind wasn't calculated. The LDA's value may leave out a well halfway through the step.", "r²SCAN+rVV10": 0.582, "r²SCAN": 0.483, "PBEsol": 0.538, "LDA": 0.7, "HSE06": 0.499}], "agreement": {"margin": 0.02, "all methods": {"on_each_member's_sign": {"agree": 2, "disagree": 0}, "on_each_pair's_order": {"agree": 0, "disagree": 0, "too_close_to_tell": 1}}, "r²SCAN against r²SCAN+rVV10": {"on_each_member's_sign": {"agree": 2, "disagree": 0}, "on_each_pair's_order": {"agree": 1, "disagree": 0}, "mean_difference": -0.101, "mean_absolute_difference_as_percent_of_the_mean_size": 16.5, "mean_absolute_difference_in_changes_between_members_as_percent_of_their_mean_size": 6.7}, "PBEsol against r²SCAN+rVV10": {"on_each_member's_sign": {"agree": 2, "disagree": 0}, "on_each_pair's_order": {"agree": 1, "disagree": 0}, "mean_difference": -0.053, "mean_absolute_difference_as_percent_of_the_mean_size": 8.7, "mean_absolute_difference_in_changes_between_members_as_percent_of_their_mean_size": 30.0}, "LDA against r²SCAN+rVV10": {"on_each_member's_sign": {"agree": 2, "disagree": 0}, "on_each_pair's_order": {"agree": 0, "disagree": 0, "too_close_to_tell": 1}, "mean_difference": 0.0965, "mean_absolute_difference_as_percent_of_the_mean_size": 15.8, "mean_absolute_difference_in_changes_between_members_as_percent_of_their_mean_size": 71.7}, "HSE06 against r²SCAN+rVV10": {"on_each_member's_sign": {"agree": 2, "disagree": 0}, "on_each_pair's_order": {"agree": 1, "disagree": 0}, "mean_difference": -0.0835, "mean_absolute_difference_as_percent_of_the_mean_size": 13.6, "mean_absolute_difference_in_changes_between_members_as_percent_of_their_mean_size": 1.7}}}]}